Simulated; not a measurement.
{"property": "how strain changes a point defect's energies", "host": "monoclinic ZrO2", "formula": "ZrO2", "defect": "Al on a site of Zr paired with C on a site of O", "symbol": "Al_Zr–C_O", "method": "Plane-wave PAW DFT, in a supercell of 144 sites with one k-point away from Γ, Gaussian smearing of 0.01 eV and no symmetry, at 0 K and without vibrations, dispersion or spin–orbit coupling. Each charge starts from its own lowest site, structure and spin, which a search of many sites, rebonded shapes and random moves had found in r²SCAN and HSE06, without strain and with an older build. HSE06 relaxed the atoms to 0.005 eV/Å without strain, and to 0.01 at each strain of the series. DD-r²SCAN and r²SCAN each moved the atoms again, without strain. Each method has its own lattice and elastic constants, and its cutoff's middle is 510 eV in HSE06, 570 eV in DD-r²SCAN and 570 eV in r²SCAN. DD-r²SCAN is a dielectric-dependent global hybrid on r²SCAN, whose 20.6% of exact exchange is the inverse of r²SCAN's optical permittivity. Each relaxed cell was searched for lower electronic states, with an open shell's net spin held. A strained one starts from the unstrained structure and magnetic order, so another form may come lower under strain. Dipoles come from the stress less the perfect supercell's, averaged over the defect's own symmetry. Charged formation energies have Kumagai and Oba's correction, with r²SCAN's static permittivity and its slope in the strain. Their dipoles take the band edge's own slope, in place of the program's estimated offset.", "known_error": "Against measurements, and as a share of their mean size, HSE06 missed the volumes of 12 dopants in Si, Ge, GaAs and diamond by 20% on average, the pressure shifts of 16 levels in Si, Ge, GaAs and InP by 19%, and the traceless dipoles of 6 defects in Si and diamond by 26%, with every clear sign right. Most of those levels' shifts are largely the band's own. No other host was checked, and so no oxide or nitride.", "definitions": "Strain and stress are positive in tension. The conventional cell's a lies along x and its b in the plane of x and y, and tensors are listed as xx, yy, zz, yz, xz and xy. The elastic dipole is minus the formation energy's slope in the strain, with the atoms' chemical potentials fixed. The relaxation volume is that energy's slope in the pressure, where 1 Å³ is 6.24 meV/GPa. It's the crystal's change of volume at a fixed number of sites. An atom's listed neighbours are only its nearest, and may leave out bonds that are over about a tenth longer. A charged defect's values depend on where its electrons go, and have the Fermi level tied to the valence band's top unless they name the conduction band. Where a strain splits either edge, dipoles and slopes take its mean, while the series takes the highest valence state and the lowest conduction one. Under biaxial strain the crystal is a film on the named plane with a free face, and under uniaxial stress a bar along the named direction with free sides, both by linear elasticity. The values hold only for the printed form and its copies under the host's symmetry. Any form on an unlike site or along an unlike bond wasn't strained, though it can lie close in energy and have slopes of the other sign.", "notes": ["By the search it can also take the charge -3 and +5, at which it wasn't strained.", "All the methods share a supercell and k-point that needn't have the host's symmetry. Where an unpaired electron has nearly equal orbitals to choose from, that can pick one or turn the dipole."], "host_crystal": {"space_group": "P2_1/c", "a_b_c_Å": {"HSE06": [5.15, 5.197, 5.323], "DD-r²SCAN": [5.135, 5.199, 5.305], "r²SCAN": [5.153, 5.225, 5.33]}, "β_in_HSE06_degrees": 99.6, "volume_per_atom_Å3": {"HSE06": 11.71, "DD-r²SCAN": 11.65, "r²SCAN": 11.8}, "bulk_modulus_GPa": {"HSE06": 203, "DD-r²SCAN": 185, "r²SCAN": 176}, "elastic_constants_in_HSE06_GPa": {"C11": 344, "C12": 177, "C13": 107, "C15": 45, "C22": 393, "C23": 170, "C25": -6, "C33": 293, "C35": 1, "C44": 87, "C46": -10, "C55": 92, "C66": 130}, "band_gap_eV": {"HSE06": 5.3, "DD-r²SCAN": 6.02, "r²SCAN": 4.15}, "gap_under_pressure_meV_per_GPa": {"HSE06": -3.6, "DD-r²SCAN": 1.9, "r²SCAN": 0.8}, "dipole_to_add_per_unit_charge_for_the_conduction_band_in_HSE06_eV": [0.1, 3.7, -3.5, 0.0, -2.1, 0.0]}, "states": [{"charge": 3, "net_spin_μB": 0, "structure_in_HSE06": {"point_group_within_0.1_Å": "1", "in_words": "One Al has 4 O at 1.81 to 1.91 Å and 1 C at 1.94 Å, and lies 0.95 Å from a site of Zr, which in the perfect crystal has 7 neighbours at a mean 2.15 Å. One C lies between the sites, with 2 O at 1.26 to 1.30 Å and 1 Al at 1.94 Å. A site of O, which in the perfect crystal has 3 neighbours at a mean 2.08 Å, is empty, with 2 Zr at 2.27 to 2.35 Å and 1 Al at 2.82 Å from its middle. The host's other largest moves are O by 0.52 Å and O by 0.32 Å.", "nearest_atoms_Å": ["Al 1.44 -0.01 0.28", "C -0.24 -0.89 -0.14", "O -0.82 -1.58 0.74", "O -0.54 -1.09 -1.38", "O 1.33 1.29 1.53", "O 2.16 -1.29 -0.87", "O 1.67 1.32 -1.04", "O 1.71 -1.21 1.74", "O -3.21 1.34 -0.96", "Zr -2.50 2.58 0.68", "Zr -2.09 0.20 -2.21"]}, "Bader_charges_and_volumes_in_HSE06": "Al +2.55 e and 3.4 Å³; C +1.09 e and 8.4 Å³; the perfect host's O -1.36 e and 12.7 Å³; the perfect host's Zr +2.73 e and 9.8 Å³", "elastic_dipole_eV": {"HSE06": [6.8, 6.6, 6.3, 1.5, 5.8, 0.3], "DD-r²SCAN": [4.0, 6.4, 2.3, 1.5, 6.4, 0.4], "r²SCAN": [4.8, 6.6, 2.8, 1.4, 5.9, 0.5]}, "relaxation_volume_Å3": {"HSE06": 4.3, "DD-r²SCAN": 1.1, "r²SCAN": 1.9}, "relaxation_volume_with_the_Fermi_level_at_the_conduction_band_Å3": {"HSE06": 2.6, "DD-r²SCAN": 2.0, "r²SCAN": 2.2}, "slopes_of_the_formation_energy": {"meV_per_%_of_biaxial_strain": {"(0 0 1)": {"HSE06": -50, "DD-r²SCAN": -59, "r²SCAN": -64}}, "meV_per_%_of_strain_under_uniaxial_stress": {"[1 0 0]": {"HSE06": -4, "DD-r²SCAN": 24, "r²SCAN": 14}}}}, {"charge": 2, "net_spin_μB": 1, "structure_in_HSE06": {"point_group_within_0.04_Å": "1", "in_words": "One Al has 4 O at 1.81 to 1.93 Å and 1 C at 1.93 Å, and lies 0.78 Å from a site of Zr, which in the perfect crystal has 7 neighbours at a mean 2.15 Å. One C lies between the sites, with 2 O at 1.33 to 1.38 Å and 1 Al at 1.93 Å. A site of O, which in the perfect crystal has 3 neighbours at a mean 2.08 Å, is empty, with 2 Zr at 2.24 to 2.25 Å and 1 Al at 2.65 Å from its middle. The host's other largest moves are O by 0.51 Å. The largest moments, in μB, are 0.40 on C, 0.16 on Zr and 0.12 on O.", "nearest_atoms_Å": ["Al 1.40 -0.06 0.28", "C -0.33 -0.77 -0.16", "O -0.74 -1.64 0.76", "O -0.38 -1.26 -1.45", "O 1.46 1.23 1.56", "O 1.81 1.27 -1.00", "O 2.25 -1.32 -0.82", "O 1.78 -1.26 1.74", "Zr -2.35 2.47 0.69", "Zr -1.87 0.10 -2.09"]}, "Bader_charges_and_volumes_in_HSE06": "Al +2.54 e and 3.5 Å³; C +0.49 e and 11.1 Å³", "elastic_dipole_eV": {"HSE06": [5.6, 1.2, -0.3, 2.9, 2.4, 2.6], "DD-r²SCAN": [4.7, 0.9, -2.1, 3.0, 2.5, 2.9], "r²SCAN": [5.1, 1.3, -1.5, 2.8, 2.4, 2.8]}, "relaxation_volume_Å3": {"HSE06": 1.4, "DD-r²SCAN": 0.1, "r²SCAN": 0.6}, "relaxation_volume_with_the_Fermi_level_at_the_conduction_band_Å3": {"HSE06": 0.3, "DD-r²SCAN": 0.7, "r²SCAN": 0.9}, "slopes_of_the_formation_energy": {"meV_per_%_of_biaxial_strain": {"(0 0 1)": {"HSE06": -62, "DD-r²SCAN": -69, "r²SCAN": -71}}, "meV_per_%_of_strain_under_uniaxial_stress": {"[1 0 0]": {"HSE06": -40, "DD-r²SCAN": -30, "r²SCAN": -33}}}}, {"charge": 1, "net_spin_μB": 0, "structure_in_HSE06": {"point_group_within_0.1_Å": "1", "in_words": "One Al has 4 O at 1.83 to 1.95 Å and 1 C at 1.92 Å, and lies 0.70 Å from a site of Zr, which in the perfect crystal has 7 neighbours at a mean 2.15 Å. One C lies between the sites, with 2 O at 1.43 to 1.47 Å and 1 Al at 1.92 Å. A site of O, which in the perfect crystal has 3 neighbours at a mean 2.08 Å, is empty, with 2 Zr at 2.17 to 2.18 Å and 1 Al at 2.58 Å from its middle. The host's other largest moves are O by 0.41 Å and O by 0.34 Å.", "nearest_atoms_Å": ["Al 1.40 -0.13 0.28", "C -0.40 -0.63 -0.17", "O -0.74 -1.64 0.79", "O -0.23 -1.27 -1.48", "O 1.54 1.16 1.57", "O 2.33 -1.38 -0.80", "O 1.90 1.21 -0.99", "O 1.84 -1.32 1.75", "Zr -1.75 0.01 -2.00", "Zr -2.26 2.36 0.67"]}, "Bader_charges_and_volumes_in_HSE06": "Al +2.52 e and 3.6 Å³; C -0.10 e and 12.4 Å³", "elastic_dipole_eV": {"HSE06": [6.5, -3.1, -5.6, 3.2, 1.1, 3.7], "DD-r²SCAN": [6.4, -3.8, -6.1, 3.3, 1.1, 4.2], "r²SCAN": [6.5, -3.3, -5.4, 3.0, 1.2, 3.9]}, "relaxation_volume_Å3": {"HSE06": -0.5, "DD-r²SCAN": -0.9, "r²SCAN": -0.6}, "relaxation_volume_with_the_Fermi_level_at_the_conduction_band_Å3": {"HSE06": -1.1, "DD-r²SCAN": -0.6, "r²SCAN": -0.4}, "slopes_of_the_formation_energy": {"meV_per_%_of_biaxial_strain": {"(0 0 1)": {"HSE06": -83, "DD-r²SCAN": -84, "r²SCAN": -82}}, "meV_per_%_of_strain_under_uniaxial_stress": {"[1 0 0]": {"HSE06": -79, "DD-r²SCAN": -76, "r²SCAN": -75}}}}], "levels": [{"transition": "(+3/+2)", "above_the_valence_band_eV": {"HSE06": 3.12, "DD-r²SCAN": 3.41, "r²SCAN": 2.28}, "growth_of_its_distance_from_the_valence_band_meV_per_GPa": {"HSE06": -18, "DD-r²SCAN": -6, "r²SCAN": -8}, "growth_of_its_distance_from_the_conduction_band_meV_per_GPa": {"HSE06": 14, "DD-r²SCAN": 8, "r²SCAN": 9}}, {"transition": "(+2/+1)", "above_the_valence_band_eV": {"HSE06": 3.29, "DD-r²SCAN": 3.72, "r²SCAN": 2.54}, "growth_of_its_distance_from_the_valence_band_meV_per_GPa": {"HSE06": -12, "DD-r²SCAN": -6, "r²SCAN": -7}, "growth_of_its_distance_from_the_conduction_band_meV_per_GPa": {"HSE06": 8, "DD-r²SCAN": 8, "r²SCAN": 8}}], "agreement_of_the_methods": "Each of the defect's volumes and slopes has 3 methods. Of the 16 that aren't close to zero, they differ on the sign of 1 (the uniaxial slope for the charge +3 on [1 0 0]), and their range is a median 46% of the largest size. They agree on the order of the charges' volumes.", "series_in_HSE06": {"hydrostatic_pressure": {"volume_change_%": [-1.5, 0.0, 1.5], "pressure_GPa": [2.91, 0.0, -3.05], "band_gap_eV": [5.294, 5.296, 5.311], "charge_+3": {"change_in_formation_energy_meV": [43, 0, -111], "the_same_at_the_conduction_band_meV": [37, 0, -66], "mean_distance_from_Al_to_its_4_nearest_O_Å": [1.863, 1.867, 1.874], "mean_distance_from_C_to_its_2_nearest_O_Å": [1.28, 1.279, 1.28]}, "charge_+2": {"change_in_formation_energy_meV": [18, 0, -42], "the_same_at_the_conduction_band_meV": [14, 0, -13], "mean_distance_from_Al_to_its_4_nearest_O_Å": [1.869, 1.878, 1.887], "mean_distance_from_C_to_its_2_nearest_O_Å": [1.354, 1.355, 1.356]}, "charge_+1": {"change_in_formation_energy_meV": [-11, 0, 3], "the_same_at_the_conduction_band_meV": [-13, 0, 18], "mean_distance_from_Al_to_its_4_nearest_O_Å": [1.887, 1.897, 1.906], "mean_distance_from_C_to_its_2_nearest_O_Å": [1.446, 1.448, 1.449]}, "(+3/+2)_above_the_valence_band_eV": [3.097, 3.122, 3.19], "(+2/+1)_above_the_valence_band_eV": [3.259, 3.288, 3.334]}, "biaxial_strain_on_(0 0 1)": {"strain_%": [-2.0, -1.0, 0.0, 1.0, 2.0], "stress_GPa": [-8.19, -4.09, 0.0, 3.97, 7.74], "volume_change_per_unit_strain": 1.05, "band_gap_eV": [5.553, 5.396, 5.296, 5.226, 5.17], "rise_of_the_valence_top_beyond_its_mean_slope_meV": [-42, -12, 0, -10, -36], "charge_+3": {"change_in_formation_energy_meV": [-29, 11, 0, -77, -212], "the_same_at_the_conduction_band_meV": [742, 310, 0, -287, -591], "mean_distance_from_Al_to_its_4_nearest_O_Å": [1.862, 1.865, 1.867, 1.869, 1.872], "mean_distance_from_C_to_its_2_nearest_O_Å": [1.279, 1.279, 1.279, 1.28, 1.28]}, "charge_+2": {"change_in_formation_energy_meV": [32, 35, 0, -84, -205], "the_same_at_the_conduction_band_meV": [546, 235, 0, -224, -457], "mean_distance_from_Al_to_its_4_nearest_O_Å": [1.872, 1.875, 1.878, 1.882, 1.885], "mean_distance_from_C_to_its_2_nearest_O_Å": [1.354, 1.354, 1.355, 1.355, 1.356]}, "charge_+1": {"change_in_formation_energy_meV": [112, 67, 0, -98, -222], "the_same_at_the_conduction_band_meV": [369, 167, 0, -168, -348], "mean_distance_from_Al_to_its_4_nearest_O_Å": [1.889, 1.893, 1.897, 1.901, 1.904], "mean_distance_from_C_to_its_2_nearest_O_Å": [1.448, 1.447, 1.448, 1.449, 1.45]}, "(+3/+2)_above_the_valence_band_eV": [3.183, 3.146, 3.122, 3.115, 3.129], "(+2/+1)_above_the_valence_band_eV": [3.368, 3.32, 3.288, 3.274, 3.271]}, "uniaxial_stress_along_[1 0 0]": {"strain_%": [-1.0, 0.0, 1.0], "stress_GPa": [-2.3, 0.0, 2.43], "volume_change_per_unit_strain": 0.47, "band_gap_eV": [5.296, 5.296, 5.285], "charge_+3": {"change_in_formation_energy_meV": [-20, 0, -18], "the_same_at_the_conduction_band_meV": [-20, 0, -52], "mean_distance_from_Al_to_its_4_nearest_O_Å": [1.873, 1.867, 1.864], "mean_distance_from_C_to_its_2_nearest_O_Å": [1.282, 1.279, 1.278]}, "charge_+2": {"change_in_formation_energy_meV": [36, 0, -48], "the_same_at_the_conduction_band_meV": [36, 0, -70], "mean_distance_from_Al_to_its_4_nearest_O_Å": [1.879, 1.878, 1.878], "mean_distance_from_C_to_its_2_nearest_O_Å": [1.356, 1.355, 1.354]}, "charge_+1": {"change_in_formation_energy_meV": [79, 0, -82], "the_same_at_the_conduction_band_meV": [79, 0, -93], "mean_distance_from_Al_to_its_4_nearest_O_Å": [1.897, 1.897, 1.897], "mean_distance_from_C_to_its_2_nearest_O_Å": [1.448, 1.448, 1.447]}, "(+3/+2)_above_the_valence_band_eV": [3.178, 3.122, 3.092], "(+2/+1)_above_the_valence_band_eV": [3.33, 3.288, 3.254]}}, "run_times": ["HSE06 relaxation and search for lower states of the perfect supercell, in the DFT code (144 atoms): 37 s on one H200.", "HSE06 relaxation and search for lower states, in the DFT code, 3 runs (144 atoms): 36 to 40 s each on one H100.", "HSE06 relaxations and searches for lower states under strain of the perfect supercell, in the DFT code, 2 runs (144 atoms): 54 to 107 s each on one H100.", "HSE06 relaxations and searches for lower states under strain of the perfect supercell, in the DFT code (144 atoms): 51 s on one H200.", "HSE06 relaxations and searches for lower states under strain, in the DFT code, 3 runs (144 atoms): 189 to 224 s each on one H100.", "DD-r²SCAN relaxation and search for lower states of the perfect supercell, in the DFT code (144 atoms): 49 s on one H200.", "DD-r²SCAN relaxation and search for lower states, in the DFT code, 3 runs (144 atoms): 40 to 79 s each on one H100.", "r²SCAN relaxation and search for lower states of the perfect supercell, in the DFT code (144 atoms): 147 s on 8 vCPUs (AMD EPYC).", "r²SCAN relaxation and search for lower states, in the DFT code, 3 runs (144 atoms): 252 to 460 s each on 8 vCPUs (AMD EPYC 9755)."]}